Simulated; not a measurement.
{"series": "Single impacts of Ar at 50 eV on fluorinated monoclinic HfO₂(-111), with 18.3 F per nm², after 4.6 exchanges per nm² of O for 2 F, along the normal", "what_changes": "the aim", "about": "These values are gathered from the members' own records, and the series may have further members that aren't given here. A pair of members is compared in the methods that have both. The methods disagree on it if two put it in opposite orders, each by more than any stated margin, and it's otherwise too close to tell if one is within that margin. Signs are counted likewise. A percentage is null where the mean size is within the margin. Agreement between methods doesn't show that they're right.", "quantities": [{"quantity": "the share of its energy that the projectile takes away, in %", "methods_and_checks": ["Each value is from one trajectory of a neutral atom into a slab at rest, by Born–Oppenheimer dynamics in VASP in the functional that is named. It hasn't been checked against measurements. The periodic cells are small, which can change what leaves and the damage. Such cells were tested against much larger ones with Ar, on a learned potential. Where either cell lost an atom off its top, both lost as many in about 70%. The counts of broken bonds differed by 28% of their mean. Bonds are judged by distance."], "members": [{"member": "a point 0.1 Å from the highest Hf atom", "note": "In r²SCAN: The Ar is reflected, and keeps 17.53 eV (35.1% of its energy). Nothing else leaves within 324 fs. Once relaxed, atoms of the slab that have moved by over 1 Å: 2 Hf and 12 F (the deepest began 3.5 Å beneath the host's top), of which 1 took a like atom's place. The furthest move is 4.31 Å. Bonds between its remaining atoms that are broken: 6 Hf–F. New ones: 10 Hf–F and 1 Hf–O (2.08 to 2.63 Å). Its own record lists a doubt.", "r²SCAN": 35.1}, {"member": "point 1 of an evenly scattered sequence", "note": "In r²SCAN: The Ar is reflected, and keeps 1.92 eV (3.8% of its energy). Nothing else leaves within 430 fs. Once relaxed, atoms of the slab that have moved by over 1 Å: 1 O and 3 F (the deepest began 4.5 Å beneath the host's top), of which 2 took a like atom's place. The furthest move is 2.72 Å. Bonds between its remaining atoms that are broken: 2 Hf–F and 1 Hf–O. New ones: 3 Hf–F (2.12 to 2.37 Å).", "r²SCAN": 3.8}]}, {"quantity": "the projectile's greatest depth beneath the host's highest atom, in Å", "methods_and_checks": ["Each value is from one trajectory of a neutral atom into a slab at rest, by Born–Oppenheimer dynamics in VASP in the functional that is named. It hasn't been checked against measurements."], "members": [{"member": "a point 0.1 Å from the highest Hf atom", "note": "Its own record lists a doubt.", "r²SCAN": -1.37}, {"member": "point 1 of an evenly scattered sequence", "r²SCAN": 3.35}]}, {"quantity": "the greatest kinetic energy of any of the slab's atoms, in eV", "methods_and_checks": ["Each value is from one trajectory of a neutral atom into a slab at rest, by Born–Oppenheimer dynamics in VASP in the functional that is named. It hasn't been checked against measurements."], "members": [{"member": "a point 0.1 Å from the highest Hf atom", "note": "Its own record lists a doubt.", "r²SCAN": 17.19}, {"member": "point 1 of an evenly scattered sequence", "r²SCAN": 14.73}]}, {"quantity": "the potential energy at the step with the greatest force on the projectile, in eV", "methods_and_checks": ["Single points in VASP on structures from one r²SCAN trajectory for each member, counted from the slab at rest and the projectile far away. All the methods share those structures, and what an impact leaves is partly chance, so their agreement doesn't make a jump between members a trend. No such energy has been checked against a measurement."], "members": [{"member": "a point 0.1 Å from the highest Hf atom", "note": "Its own record lists a doubt.", "r²SCAN": 34.0, "r²SCAN+rVV10": 33.87, "PBEsol": 32.93, "RPBE": 34.59, "HSE06": 33.82}, {"member": "point 1 of an evenly scattered sequence", "r²SCAN": 12.45, "r²SCAN+rVV10": 12.25, "PBEsol": 11.77, "RPBE": 13.1}], "agreement": {"margin": 0.2, "all methods": {"on_each_member's_sign": {"agree": 2, "disagree": 0}, "on_each_pair's_order": {"agree": 1, "disagree": 0}}, "r²SCAN+rVV10 against r²SCAN": {"on_each_member's_sign": {"agree": 2, "disagree": 0}, "on_each_pair's_order": {"agree": 1, "disagree": 0}, "mean_difference": -0.165, "mean_absolute_difference_as_percent_of_the_mean_size": 0.7, "mean_absolute_difference_in_changes_between_members_as_percent_of_their_mean_size": 0.3}, "PBEsol against r²SCAN": {"on_each_member's_sign": {"agree": 2, "disagree": 0}, "on_each_pair's_order": {"agree": 1, "disagree": 0}, "mean_difference": -0.875, "mean_absolute_difference_as_percent_of_the_mean_size": 3.8, "mean_absolute_difference_in_changes_between_members_as_percent_of_their_mean_size": 1.8}, "RPBE against r²SCAN": {"on_each_member's_sign": {"agree": 2, "disagree": 0}, "on_each_pair's_order": {"agree": 1, "disagree": 0}, "mean_difference": 0.62, "mean_absolute_difference_as_percent_of_the_mean_size": 2.7, "mean_absolute_difference_in_changes_between_members_as_percent_of_their_mean_size": 0.3}}}, {"quantity": "the lasting energy of the relaxed slab and of all that left it, in eV", "methods_and_checks": ["Single points in VASP on structures from one r²SCAN trajectory for each member, counted from the slab at rest and the projectile far away. All the methods share those structures, and what an impact leaves is partly chance, so their agreement doesn't make a jump between members a trend. No such energy has been checked against a measurement. The periodic cells are small, which can change what leaves and the damage. Such cells were tested against much larger ones with Ar, on a learned potential. Where either cell lost an atom off its top, both lost as many in about 70%. The counts of broken bonds differed by 28% of their mean. Bonds are judged by distance."], "members": [{"member": "a point 0.1 Å from the highest Hf atom", "note": "Its own record lists a doubt.", "r²SCAN": 3.4, "r²SCAN+rVV10": 3.19, "PBEsol": 3.21, "RPBE": 4.31}, {"member": "point 1 of an evenly scattered sequence", "r²SCAN": 0.48, "r²SCAN+rVV10": 0.57, "PBEsol": 0.51, "RPBE": 0.06}], "agreement": {"margin": 0.3, "all methods": {"on_each_member's_sign": {"agree": 1, "disagree": 0, "too_close_to_tell": 1}, "on_each_pair's_order": {"agree": 1, "disagree": 0}}, "r²SCAN+rVV10 against r²SCAN": {"on_each_member's_sign": {"agree": 2, "disagree": 0}, "on_each_pair's_order": {"agree": 1, "disagree": 0}, "mean_difference": -0.06, "mean_absolute_difference_as_percent_of_the_mean_size": 7.7, "mean_absolute_difference_in_changes_between_members_as_percent_of_their_mean_size": 10.3}, "PBEsol against r²SCAN": {"on_each_member's_sign": {"agree": 2, "disagree": 0}, "on_each_pair's_order": {"agree": 1, "disagree": 0}, "mean_difference": -0.08, "mean_absolute_difference_as_percent_of_the_mean_size": 5.7, "mean_absolute_difference_in_changes_between_members_as_percent_of_their_mean_size": 7.5}, "RPBE against r²SCAN": {"on_each_member's_sign": {"agree": 1, "disagree": 0, "too_close_to_tell": 1}, "on_each_pair's_order": {"agree": 1, "disagree": 0}, "mean_difference": 0.245, "mean_absolute_difference_as_percent_of_the_mean_size": 34.3, "mean_absolute_difference_in_changes_between_members_as_percent_of_their_mean_size": 45.5}}}]}